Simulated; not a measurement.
{"formula": "Rb2AgLuF6", "space_group": "Fm-3m", "property": "effective masses", "method": {"name": "r²SCAN without spin–orbit coupling or phonons, as the bare bands' conductivity masses, averaged over each edge's carriers at 300 K", "program": "The DFT code and BoltzTraP2 26.3.1", "known_error": "We have no test on bands as narrow as its holes', whose masses depend strongly on the functional, and whose real carriers often hop as small polarons, while in our tests the electrons' masses of 12 semiconductors were 8% off HSE06's."}, "notes": ["The distance to the next band is the least at one k-point, among the states within 0.1 eV of the edge.", "Spin–orbit coupling on its heavy atoms can change the masses markedly.", "Spin–orbit coupling splits a degenerate valence top, and in our tests on nine cubic crystals made the holes' density-of-states mass 1.8 times lighter.", "r²SCAN puts lutetium's filled 4f level too high, so it may form the valence top here or mix into it, where a real crystal's doesn't.", "The remaining notes are on the crystal's structure and ground state.", "r²SCAN puts Cu's and Ag's filled d levels too high, so such a compound's gap is typically 1 to 2 eV too narrow, and can close."], "values": {"electron_mass_mₑ": 0.53, "electron_density_of_states_mass_mₑ": 0.52, "effective_density_of_conduction_states_at_300_K_per_cm3": 9.5e+18, "conduction_bottom_at": "Γ", "distance_to_the_next_conduction_band_eV": 3.37, "hole_mass_mₑ": 3.4, "hole_density_of_states_mass_mₑ": 19, "effective_density_of_valence_states_at_300_K_per_cm3": 2.1e+21, "valence_top_at": "L", "distance_to_the_next_valence_band_eV": 0.0}, "structure": {"cell": {"a": 9.03}, "sites": [["Rb", "8c", 0.25, 0.25, 0.25], ["Ag", "4a", 0, 0, 0], ["Lu", "4b", 0.5, 0.5, 0.5], ["F", "24e", 0.2658, 0, 0]], "relaxed_in": "r²SCAN", "starting_structure": "a guess, made by putting other elements into another crystal's structure, and relaxing or resizing it with learned potentials"}, "ground_state": {"method": "r²SCAN", "program": "dft", "energy_above_hull_meV_per_atom": 33, "magnetic_order": "none"}, "notes_on_the_results": {"notes": ["Two bands meet at the valence top, to within 5 meV."]}, "run_times": {"this_property": ["r²SCAN single point with band energies, 3 runs (10 atoms, 4×4×4 k-mesh): from 7 s (bands at 20 k-points) to 27 s (bands at 124 k-points) on 4 vCPUs (Intel Xeon), summing to 42 s.", "r²SCAN single point with band energies, 3 runs (10 atoms, 4×4×4 k-mesh): from 5 s (bands at 192 k-points) to 16 s (bands at 320 k-points) on 16 vCPUs, summing to 28 s.", "BoltzTraP2, band interpolation and Boltzmann transport (10 atoms, 3 bands, 296 irreducible k-points): 6 s on 4 vCPUs (AMD EPYC).", "Together these used 11 vCPU-minutes."]}}